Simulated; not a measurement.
{"series": "Pd clusters on bare β-Si₃N₄(0001)", "what_changes": "the number of atoms", "about": "These values are gathered from the members' own records, and the series may have further members that aren't given here. A pair of members is compared in the methods that have both. The methods disagree on it if two put it in opposite orders, each by more than any stated margin, and it's otherwise too close to tell if one is within that margin. Signs are counted likewise. A percentage is null where the mean size is within the margin. Agreement between methods doesn't show that they're right.", "quantities": [{"quantity": "binding of the last atom, against a lone adatom, in eV", "methods_and_checks": ["Slab DFT in our DFT code, on the lowest flat and heaped clusters that a search with learned potentials and DFT found. Each semilocal method relaxed those, and any hybrid's or VASP's values are single points. A positive binding is a gain. One that breaks or much stretches a bond of the slab counts as reacted, and is used only where no other was found, or where most clusters react. A cluster is heaped if an atom sits on top of others, or stands over 1.2 Å above one and clearly further from the slab, so an upright one counts. Any other is called flat, and can be tilted, puckered or even three-dimensional. Either may be a saddle. This method missed our own marks against measurements. In r²SCAN+rVV10, dimers' binding on metals had a median error of 47% (0.09 eV; always guessing the measured median gives 34%), too strong in 6 of 14, with the right sign in 10 of 11 changes over 0.1 eV. Lone atoms' binding, nearly all on metals, had a median error of 26% (0.53 eV; always guessing the measured median gives 15%), too strong in 21 of 26, with the right sign in 48 of 62 changes over 0.1 eV. Whether the flat cluster of six is the lower gave the observed wetting in 50 of 59 pairs, and wrongly said 'wets' in 9 and 'does not wet' in 0, while guessing that metals alone are wetted gets 50. No nitride, silica or passivated face was among these. The search can miss a form's lowest cluster, and the slab, its mesh or a sheet's cell can be too small. A search of twice the effort from another seed, on 25 random pairs whose surface mostly stays intact, ended over 0.1 eV lower for 8 of 129 structures and as much higher for 1 (by at most 1.2 eV, or 11% of that one's binding against free atoms). It found 6 forms that the first hadn't, and missed 3. With a denser mesh (and a metal one layer thicker) or a wider sheet, the binding per atom of 12 clusters of four against free atoms moved by at most 0.09 eV (2%). Heaped less flat moved by at most 0.11 eV (10% of its mean size), but for one case whose new search missed the lowest heap, by 2.0 eV."], "members": [{"member": "2 atoms", "note": "Its own record lists doubts.", "r²SCAN+rVV10": 0.08, "PBEsol": -0.11, "rev-vdW-DF2": 0.05, "HSE06+D3(BJ)": 0.13}, {"member": "3 atoms", "note": "Its own record lists doubts.", "r²SCAN+rVV10": 0.14, "PBEsol": -0.16, "rev-vdW-DF2": 0.04}, {"member": "4 atoms", "note": "Its own record lists doubts.", "r²SCAN+rVV10": -0.38, "PBEsol": -0.44, "rev-vdW-DF2": -0.43}, {"member": "5 atoms", "note": "Its own record lists doubts.", "r²SCAN+rVV10": -0.22, "PBEsol": -0.32, "rev-vdW-DF2": -0.16}, {"member": "6 atoms", "note": "Its flat form's atoms differ in height by 0.9 Å, so that form isn't a level layer. Its own record lists doubts.", "r²SCAN+rVV10": -0.01, "PBEsol": -0.2, "rev-vdW-DF2": -0.1}], "agreement": {"margin": 0.05, "all methods": {"on_each_member's_sign": {"agree": 2, "disagree": 2, "too_close_to_tell": 1}, "on_each_pair's_order": {"agree": 8, "disagree": 0, "too_close_to_tell": 2}}, "PBEsol against r²SCAN+rVV10": {"on_each_member's_sign": {"agree": 2, "disagree": 2, "too_close_to_tell": 1}, "on_each_pair's_order": {"agree": 8, "disagree": 0, "too_close_to_tell": 2}, "mean_difference": -0.168, "mean_absolute_difference_as_percent_of_the_mean_size": 101.2, "mean_absolute_difference_in_changes_between_members_as_percent_of_their_mean_size": 42.5}, "rev-vdW-DF2 against r²SCAN+rVV10": {"on_each_member's_sign": {"agree": 2, "disagree": 0, "too_close_to_tell": 3}, "on_each_pair's_order": {"agree": 9, "disagree": 0, "too_close_to_tell": 1}, "mean_difference": -0.042, "mean_absolute_difference_as_percent_of_the_mean_size": 39.8, "mean_absolute_difference_in_changes_between_members_as_percent_of_their_mean_size": 28.4}}}, {"quantity": "energy per atom over the bulk metal, in eV", "methods_and_checks": ["Slab DFT in our DFT code, on the lowest flat and heaped clusters that a search with learned potentials and DFT found. Each semilocal method relaxed those, and any hybrid's or VASP's values are single points. A positive binding is a gain. One that breaks or much stretches a bond of the slab counts as reacted, and is used only where no other was found, or where most clusters react. A cluster is heaped if an atom sits on top of others, or stands over 1.2 Å above one and clearly further from the slab, so an upright one counts. Any other is called flat, and can be tilted, puckered or even three-dimensional. Either may be a saddle. This method missed our own marks against measurements. In r²SCAN+rVV10, dimers' binding on metals had a median error of 47% (0.09 eV; always guessing the measured median gives 34%), too strong in 6 of 14, with the right sign in 10 of 11 changes over 0.1 eV. Lone atoms' binding, nearly all on metals, had a median error of 26% (0.53 eV; always guessing the measured median gives 15%), too strong in 21 of 26, with the right sign in 48 of 62 changes over 0.1 eV. Whether the flat cluster of six is the lower gave the observed wetting in 50 of 59 pairs, and wrongly said 'wets' in 9 and 'does not wet' in 0, while guessing that metals alone are wetted gets 50. No nitride, silica or passivated face was among these. The search can miss a form's lowest cluster, and the slab, its mesh or a sheet's cell can be too small. A search of twice the effort from another seed, on 25 random pairs whose surface mostly stays intact, ended over 0.1 eV lower for 8 of 129 structures and as much higher for 1 (by at most 1.2 eV, or 11% of that one's binding against free atoms). It found 6 forms that the first hadn't, and missed 3. With a denser mesh (and a metal one layer thicker) or a wider sheet, the binding per atom of 12 clusters of four against free atoms moved by at most 0.09 eV (2%). Heaped less flat moved by at most 0.11 eV (10% of its mean size), but for one case whose new search missed the lowest heap, by 2.0 eV."], "members": [{"member": "2 atoms", "note": "Its own record lists doubts.", "r²SCAN+rVV10": 0.06, "PBEsol": -0.02, "rev-vdW-DF2": -0.05}, {"member": "3 atoms", "note": "Its own record lists doubts.", "r²SCAN+rVV10": 0.03, "PBEsol": 0.01, "rev-vdW-DF2": -0.05}, {"member": "4 atoms", "note": "Its own record lists doubts.", "r²SCAN+rVV10": 0.14, "PBEsol": 0.1, "rev-vdW-DF2": 0.06}, {"member": "5 atoms", "note": "Its own record lists doubts.", "r²SCAN+rVV10": 0.18, "PBEsol": 0.13, "rev-vdW-DF2": 0.08}, {"member": "6 atoms", "note": "Its flat form's atoms differ in height by 0.9 Å, so that form isn't a level layer. Its own record lists doubts.", "r²SCAN+rVV10": 0.16, "PBEsol": 0.13, "rev-vdW-DF2": 0.08}], "agreement": {"margin": 0.04, "all methods": {"on_each_member's_sign": {"agree": 3, "disagree": 1, "too_close_to_tell": 1}, "on_each_pair's_order": {"agree": 6, "disagree": 0, "too_close_to_tell": 4}}, "PBEsol against r²SCAN+rVV10": {"on_each_member's_sign": {"agree": 3, "disagree": 0, "too_close_to_tell": 2}, "on_each_pair's_order": {"agree": 6, "disagree": 0, "too_close_to_tell": 4}, "mean_difference": -0.044, "mean_absolute_difference_as_percent_of_the_mean_size": 38.6, "mean_absolute_difference_in_changes_between_members_as_percent_of_their_mean_size": 35.0}, "rev-vdW-DF2 against r²SCAN+rVV10": {"on_each_member's_sign": {"agree": 3, "disagree": 1, "too_close_to_tell": 1}, "on_each_pair's_order": {"agree": 6, "disagree": 0, "too_close_to_tell": 4}, "mean_difference": -0.09, "mean_absolute_difference_as_percent_of_the_mean_size": 78.9, "mean_absolute_difference_in_changes_between_members_as_percent_of_their_mean_size": 20.0}}}, {"quantity": "heaped less flat, for the whole cluster (positive if flat is lower), in eV", "methods_and_checks": ["Slab DFT in our DFT code, on the lowest flat and heaped clusters that a search with learned potentials and DFT found. Each semilocal method relaxed those, and any hybrid's or VASP's values are single points. A positive binding is a gain. One that breaks or much stretches a bond of the slab counts as reacted, and is used only where no other was found, or where most clusters react. A cluster is heaped if an atom sits on top of others, or stands over 1.2 Å above one and clearly further from the slab, so an upright one counts. Any other is called flat, and can be tilted, puckered or even three-dimensional. Either may be a saddle. This method missed our own marks against measurements. In r²SCAN+rVV10, dimers' binding on metals had a median error of 47% (0.09 eV; always guessing the measured median gives 34%), too strong in 6 of 14, with the right sign in 10 of 11 changes over 0.1 eV. Lone atoms' binding, nearly all on metals, had a median error of 26% (0.53 eV; always guessing the measured median gives 15%), too strong in 21 of 26, with the right sign in 48 of 62 changes over 0.1 eV. Whether the flat cluster of six is the lower gave the observed wetting in 50 of 59 pairs, and wrongly said 'wets' in 9 and 'does not wet' in 0, while guessing that metals alone are wetted gets 50. No nitride, silica or passivated face was among these. The search can miss a form's lowest cluster, and the slab, its mesh or a sheet's cell can be too small. A search of twice the effort from another seed, on 25 random pairs whose surface mostly stays intact, ended over 0.1 eV lower for 8 of 129 structures and as much higher for 1 (by at most 1.2 eV, or 11% of that one's binding against free atoms). It found 6 forms that the first hadn't, and missed 3. With a denser mesh (and a metal one layer thicker) or a wider sheet, the binding per atom of 12 clusters of four against free atoms moved by at most 0.09 eV (2%). Heaped less flat moved by at most 0.11 eV (10% of its mean size), but for one case whose new search missed the lowest heap, by 2.0 eV."], "members": [{"member": "5 atoms", "note": "Its own record lists doubts.", "r²SCAN+rVV10": 1.74, "PBEsol": 1.92, "rev-vdW-DF2": 1.82}, {"member": "6 atoms", "note": "Its flat form's atoms differ in height by 0.9 Å, so that form isn't a level layer. Its own record lists doubts.", "r²SCAN+rVV10": 1.93, "PBEsol": 1.72, "rev-vdW-DF2": 1.78, "HSE06+D3(BJ)": 2.29}], "agreement": {"margin": 0.05, "all methods": {"on_each_member's_sign": {"agree": 2, "disagree": 0}, "on_each_pair's_order": {"agree": 0, "disagree": 1}}, "PBEsol against r²SCAN+rVV10": {"on_each_member's_sign": {"agree": 2, "disagree": 0}, "on_each_pair's_order": {"agree": 0, "disagree": 1}, "mean_difference": -0.015, "mean_absolute_difference_as_percent_of_the_mean_size": 10.6, "mean_absolute_difference_in_changes_between_members_as_percent_of_their_mean_size": 205.3}, "rev-vdW-DF2 against r²SCAN+rVV10": {"on_each_member's_sign": {"agree": 2, "disagree": 0}, "on_each_pair's_order": {"agree": 0, "disagree": 0, "too_close_to_tell": 1}, "mean_difference": -0.035, "mean_absolute_difference_as_percent_of_the_mean_size": 6.3, "mean_absolute_difference_in_changes_between_members_as_percent_of_their_mean_size": 121.1}}}]}